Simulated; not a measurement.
{"property": "cleavage with guests", "host": "Co", "host_structure": "hcp", "plane": "(0 0 0 1)", "guest": "Li on Co sites", "coverage": "4.78 per nm², which is 1 in 4 of the plane's own cells", "series": ["The cleavage of hcp Co on (0 0 0 1), with guests on Co sites, 1 in 4 cells", "The cleavage of hcp Co on (0 0 0 1), with Li on Co sites"], "definition": "The guests lie in an ordered sheet at the cut. The work of separation is the energy to part the crystal at a cut, per unit area, and so is the sum of the two new faces' energies. The rigid one moves the two sides apart with no atom relaxed, and the traction is its slope with the opening. The relaxed work's change for each guest is the guest's energy on the new face less that in the crystal, which is the segregation energy in Rice and Wang's theory of embrittlement. A negative one weakens the crystal. The number of guests is fixed, as in a fast fracture, and every cell is neutral. The relaxed work takes them from their lowest form in the crystal to their lowest on a face, and the rigid one parts the crystal as it has relaxed around them. The rigid values are those of one cut. The cut one layer further along, or one that leaves the guests on the other half, can be weaker. Other defects of the same atoms in the crystal, such as an interstitial guest beside a vacancy, weren't searched, and may be lower. The z axis is the plane's normal, so a slab's upper face is (0 0 0 1).", "method": "PBEsol in VASP 6.6.1 (a patched build), on 32 sites that are 15.9 Å thick, in a cell of 4.91 × 4.91 Å at 60°, with about 12.5 Å of vacuum once they're apart. The learned potential PET-OMat ranked the plane's cuts, of which PBEsol's lowest was taken, and searched the clean faces for a reconstruction in this cell. It then relaxed the guest from the faces' outermost Co sites, and from each sort of Co site in the crystal, in 22 relaxations. PBEsol relaxed the lowest forms, and every value and structure here is DFT's. In the crystal the plane's lattice and the cell's lean were held, and its height relaxed on the coarser mesh, so the traction at no opening isn't quite zero. The guest was given no moment of its own in its relaxations. Proposed forms in which a layer peels off, or a whole dense plane of a clean face slides onto other sites, were left out, since in a metastable crystal they begin another phase. The slab's middle, with 8 of its atoms, was held as in the crystal. The rest was relaxed on 36 k-points, and the energy is on 81 k-points, with Methfessel–Paxton smearing of 0.16 eV and, where its faces differ, a dipole correction. A relaxation had that only if the slab has a gap and its two vacuum levels differ by over 1 eV. The closed cell has the same points in the plane, and its cut was opened by lengthening its third vector, with fewer points along that as it opens, which can move the curve's tail by up to 3% of the work. All values are from plane waves to 600 eV and the PAW datasets Co_sv_GW and Li_sv_GW. Stresses were corrected for the basis's Pulay stress. The runs had collinear spin, from a ferromagnetic start. r²SCAN, RPBE and r²SCAN+rVV10 repeated the key energies, and the traction at PBEsol's peak, as single points on its structures, strained to their own lattices, but for r²SCAN+rVV10, which is on r²SCAN's. The other functionals had the starting moments of PBEsol's magnetic states, and tried no others. Bader's charges are from critic2. Neighbours are listed out to 2.98 Å, or to 1.22 times the nearest one's distance if that is more, and gaps are those on the k-mesh. There is no spin–orbit coupling, zero-point motion or temperature.", "known_errors": "On the cases calculated so far, the main method missed its check against published measurements, most of them taken from abstracts or at second hand: against solutes' measured enthalpies of segregation to elements' surfaces, the sign was right in 63 of 69. The size was off by 85% (0.33 eV) at the median of 30, and typically 1.7 times the measured one, and the order was right in 87% of the pairs whose measurements differ by over 30%. In a few tests, a finer k-mesh, a thicker slab or single points in a second code, our DFT code, moved a guest's change in the relaxed work by about 0.01 eV, or under 1% of its cell's work. A harder search of 9 random cases moved none by over 0.01 eV. Those forms are included, but a face, or a guest on a site, may have a lower one too. The changes in the rigid work and the traction depend far more on the guest's form, and on how it lies to the cut: with N in AlN, two equally low forms give the first as 0.0 and −1.0 eV. r²SCAN overstates ferromagnetic metals' moments, so PBEsol is the main method here.", "change_in_the_relaxed_work_eV_per_guest": {"PBEsol": -0.91, "r2SCAN": -0.9, "RPBE": -0.73, "r2SCAN+rVV10": -1.01}, "agreement_on_that_change": "The methods agree on the sign. They span 0.28 eV, or 32% of their mean size.", "change_in_the_relaxed_work_percent": {"PBEsol": -13.7, "r2SCAN": -15.5, "RPBE": -14.0, "r2SCAN+rVV10": -15.0}, "change_in_the_rigid_work_eV_per_guest": {"PBEsol": -0.52, "r2SCAN": -0.42, "RPBE": -0.41, "r2SCAN+rVV10": -0.52}, "change_in_the_peak_traction_percent": {"PBEsol": -10.3, "r2SCAN": -10.7, "RPBE": -10.0, "r2SCAN+rVV10": -10.8}, "agreement_on_the_traction's_change": "The methods agree on the sign. They span 0.8 percentage points, or 8% of their mean size.", "relaxed_work_of_separation_J_per_m2": {"with_guests": {"PBEsol": 4.37, "r2SCAN": 3.7, "RPBE": 3.27, "r2SCAN+rVV10": 4.31}, "clean": {"PBEsol": 5.07, "r2SCAN": 4.38, "RPBE": 3.8, "r2SCAN+rVV10": 5.07}}, "peak_traction_GPa": {"with_guests": {"PBEsol": 32.6, "r2SCAN": 31.0, "RPBE": 26.0, "r2SCAN+rVV10": 32.9}, "clean": {"PBEsol": 36.3, "r2SCAN": 34.7, "RPBE": 28.9, "r2SCAN+rVV10": 36.9}}, "cut": {"bonds_broken_in_the_cell": "12 Co–Co of 2.44 Å", "outermost_atoms": "4 Co on both faces", "gap_between_its_atomic_planes_ang": 1.98}, "perfect_crystal_PBEsol": {"space_group": "P6_3/mmc (194)", "conventional_cell_to_which_the_indices_refer": {"a_ang": 2.457, "c_ang": 3.969, "gamma": 120.0}, "atoms": [{"element": "Co", "neighbours_ang": "6 Co at 2.439, 6 Co at 2.457", "bader_charge_e": 0.0, "moment_muB": 1.64}]}, "guest_in_the_crystal_PBEsol": {"distance_from_the_cut's_middle_ang": 1.01, "neighbours_ang": "12 Co at 2.459", "bader_charge_e": 0.8, "moment_muB": -0.02, "expansion_along_the_normal_on_the_coarser_mesh_ang": 0.03, "that_on_the_finer_mesh_estimated_from_its_remaining_stress_ang": 0.0, "starts_on_the_coarser_mesh": [{"start": "one of the search's", "ended": "as the one given"}], "structure": {"cell_ang": [[4.915, 0.0, 0.0], [2.457, 4.256, 0.0], [0.0, 0.0, 15.906]], "atoms_ang": ["Co -1.229 -0.707 1.017", "Co -1.229 0.709 3.005", "Co -1.229 -0.711 4.972", "Co -1.229 0.709 6.959", "Co -1.229 -0.711 8.946", "Co -1.229 0.709 10.913", "Co -1.229 -0.707 12.901", "Co -0.002 1.417 1.017", "Co 0.000 2.837 2.974", "Co 0.001 1.419 4.972", "Co -0.002 2.839 6.959", "Co 0.001 1.419 8.946", "Co 0.000 2.837 10.944", "Co -0.002 1.417 12.901", "Co 0.018 2.827 14.912", "Co 1.229 -0.709 0.974", "Co 1.229 0.710 2.974", "Co 1.229 -0.709 4.982", "Co 1.229 0.707 6.959", "Co 1.229 -0.709 8.937", "Co 1.229 0.710 10.944", "Co 1.229 -0.709 12.944", "Co 1.229 0.730 14.912", "Co 2.460 1.417 1.017", "Co 2.457 2.837 2.974", "Co 2.456 1.419 4.972", "Co 2.459 2.839 6.959", "Co 2.456 1.419 8.946", "Co 2.457 2.837 10.944", "Co 2.460 1.417 12.901", "Co 2.440 2.827 14.912", "Li -1.229 0.709 14.912"]}}, "guest_on_a_face_PBEsol": {"face": "upper", "height_over_the_host's_outermost_atom_ang": 0.93, "neighbours_ang": "6 Co at 2.626, 3 Co at 3.112", "bader_charge_e": 0.84, "moment_muB": -0.01, "work_function_eV": {"upper_face": 4.09, "lower_face": 5.13}, "moment_muB_per_cell": 49.34, "starts_on_the_coarser_mesh": [{"start": "one of the search's", "ended": "as the one given"}], "structure": {"cell_ang": [[4.915, 0.0, 0.0], [2.457, 4.256, 0.0], [0.0, 0.0, 26.4]], "atoms_ang": ["Co -1.228 -0.709 6.293", "Co -1.228 0.709 8.226", "Co -1.228 -0.709 10.233", "Co -1.228 0.709 12.203", "Co -1.228 -0.710 14.188", "Co -1.228 0.709 16.149", "Co -1.228 -0.678 18.167", "Co 0.000 1.418 6.293", "Co 0.000 2.837 8.221", "Co 0.000 1.418 10.233", "Co 0.000 2.837 12.203", "Co 0.000 1.418 14.188", "Co 0.009 2.832 16.174", "Co -0.027 1.402 18.167", "Co 0.009 2.832 20.027", "Co 1.229 -0.710 6.294", "Co 1.229 0.709 8.221", "Co 1.229 -0.710 10.235", "Co 1.229 0.709 12.203", "Co 1.229 -0.710 14.188", "Co 1.229 0.719 16.174", "Co 1.229 -0.710 18.104", "Co 1.229 0.720 20.027", "Co 2.458 1.418 6.293", "Co 2.457 2.837 8.221", "Co 2.458 1.418 10.233", "Co 2.458 2.837 12.203", "Co 2.458 1.418 14.188", "Co 2.448 2.832 16.174", "Co 2.485 1.402 18.167", "Co 2.448 2.832 20.027", "Li -1.228 0.709 20.953"]}}, "clean_slab_PBEsol": {"work_function_eV": 5.13, "moment_muB_per_cell": 51.3, "largest_move_from_the_crystal's_sites_ang": 0.04}, "rigid_opening_with_guests_PBEsol": {"columns": ["opening_ang", "energy_J_per_m2", "traction_GPa", "largest_moment_muB"], "rows": ["0 | 0.0 | 0.66 | 1.65", "0.25 | 0.374 | 25.0 | 1.71", "0.45 | 0.957 | 31.9 | 1.73", "0.55 | 1.281 | 32.6 | 1.74", "0.65 | 1.606 | 32.0 | 1.74", "0.9 | 2.364 | 28.0 | 1.76", "1.4 | 3.491 | 17.1 | 1.76", "2.2 | 4.362 | 6.18 | 1.76", "apart | 4.749 | – | 1.75"]}, "rigid_opening_clean_PBEsol": {"columns": ["opening_ang", "energy_J_per_m2", "traction_GPa", "largest_moment_muB"], "rows": ["0 | 0.0 | -0.28 | 1.64", "0.25 | 0.416 | 28.7 | 1.7", "0.45 | 1.076 | 35.7 | 1.74", "0.54 | 1.403 | 36.3 | 1.75", "0.65 | 1.801 | 35.6 | 1.76", "0.9 | 2.638 | 30.7 | 1.77", "1.4 | 3.866 | 18.5 | 1.77", "2.2 | 4.782 | 6.15 | 1.76", "apart | 5.146 | – | 1.75"]}, "run_times": ["PBEsol relaxation of the crystal, in VASP (2 atoms): 621 s on 16 vCPUs (AMD EPYC).", "a search of cuts and their faces on the learned potential PET-OMat (8 atoms): 59 s on 16 vCPUs (Intel Xeon).", "PBEsol relaxation of a slab, in VASP (8 atoms): 302 s on 16 vCPUs (AMD EPYC).", "PBEsol relaxation of a slab, from a shake, in VASP (8 atoms): 1,439 s on 16 vCPUs (AMD EPYC).", "a search of faces in a wider cell on the learned potential PET-OMat (32 atoms): 174 s on 16 vCPUs (AMD EPYC).", "PBEsol relaxation of a slab, in VASP, 2 runs (32 atoms): 1,550 to 2,530 s each on 32 vCPUs (AMD EPYC, Intel Xeon).", "PBEsol relaxation of a slab, from a shake, in VASP (32 atoms): 11,668 s on 32 vCPUs (AMD EPYC).", "a search of a guest's sites on the learned potential PET-OMat (32 atoms): 52 s on 16 vCPUs (AMD EPYC).", "PBEsol single point of the closed cell, in VASP, 3 runs (32 atoms): 987 to 1,490 s each on 32 vCPUs (AMD EPYC, Intel Xeon).", "PBEsol single point of a slab, in VASP, 4 runs (32 atoms): 1,635 to 2,705 s each on 32 vCPUs (AMD EPYC, Intel Xeon).", "PBEsol single point of a partly opened cut, in VASP, 14 runs (32 atoms): 1,065 to 3,218 s each on 32 vCPUs (AMD EPYC, Intel Xeon).", "r²SCAN relaxation of the crystal, in VASP (2 atoms): 538 s on 16 vCPUs (AMD EPYC).", "r²SCAN single point of the closed cell, in VASP, 2 runs (32 atoms): 1,432 to 2,028 s each on 32 vCPUs (AMD EPYC, Intel Xeon).", "r²SCAN single point of a slab, in VASP, 4 runs (32 atoms): 1,884 to 4,096 s each on 32 vCPUs (AMD EPYC, Intel Xeon).", "r²SCAN single point of a partly opened cut, in VASP, 2 runs (32 atoms): 2,935 to 3,185 s each on 32 vCPUs (AMD EPYC).", "RPBE relaxation of the crystal, in VASP (2 atoms): 219 s on 16 vCPUs (AMD EPYC).", "RPBE single point of the closed cell, in VASP, 2 runs (32 atoms): 1,320 to 1,986 s each on 32 vCPUs (AMD EPYC).", "RPBE single point of a slab, in VASP, 4 runs (32 atoms): 1,266 to 3,302 s each on 32 vCPUs (AMD EPYC, Intel Xeon).", "RPBE single point of a partly opened cut, in VASP, 2 runs (32 atoms): 1,412 to 1,856 s each on 32 vCPUs (AMD EPYC, Intel Xeon).", "r²SCAN+rVV10 single point of the closed cell, in VASP, 2 runs (32 atoms): 2,152 to 3,354 s each on 32 vCPUs (AMD EPYC, Intel Xeon).", "r²SCAN+rVV10 single point of a slab, in VASP, 4 runs (32 atoms): 2,270 to 4,415 s each on 32 vCPUs (AMD EPYC, Intel Xeon).", "r²SCAN+rVV10 single point of a partly opened cut, in VASP, 2 runs (32 atoms): 2,971 to 3,358 s each on 32 vCPUs (AMD EPYC).", "PBEsol relaxation of the crystal with its guest, in VASP (32 atoms): 2,414 s on 32 vCPUs (Intel Xeon)."]}